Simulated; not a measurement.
{"series": "Al clusters on a free monolayer of MoS₂, with one top S in 16 missing", "what_changes": "the number of atoms", "about": "These values are gathered from the members' own records, and the series may have further members that aren't given here. A pair of members is compared in the methods that have both. The methods disagree on it if two put it in opposite orders, each by more than any stated margin, and it's otherwise too close to tell if one is within that margin. Signs are counted likewise. A percentage is null where the mean size is within the margin. Agreement between methods doesn't show that they're right.", "quantities": [{"quantity": "binding of the last atom, against a lone adatom, in eV", "methods_and_checks": ["Slab DFT in our DFT code, on the lowest flat and heaped clusters that a search with learned potentials and DFT found. Each semilocal method relaxed those, and any hybrid's or VASP's values are single points. A positive binding is a gain. One that breaks or much stretches a bond of the slab counts as reacted, and is used only where no other was found, or where most clusters react. A cluster is heaped if an atom sits on top of others, or stands over 1.2 Å above one and clearly further from the slab, so an upright one counts. Any other is called flat, and can be tilted, puckered or even three-dimensional. Either may be a saddle. This method missed our own marks against measurements. In r²SCAN+rVV10, dimers' binding on metals had a median error of 47% (0.09 eV; always guessing the measured median gives 34%), too strong in 6 of 14, with the right sign in 10 of 11 changes over 0.1 eV. Lone atoms' binding, nearly all on metals, had a median error of 26% (0.53 eV; always guessing the measured median gives 15%), too strong in 21 of 26, with the right sign in 48 of 62 changes over 0.1 eV. Whether the flat cluster of six is the lower gave the observed wetting in 50 of 59 pairs, and wrongly said 'wets' in 9 and 'does not wet' in 0, while guessing that metals alone are wetted gets 50. No nitride, silica or passivated face was among these. The search can miss a form's lowest cluster, and the slab, its mesh or a sheet's cell can be too small. A search of twice the effort from another seed, on 25 random pairs whose surface mostly stays intact, ended over 0.1 eV lower for 8 of 129 structures and as much higher for 1 (by at most 1.2 eV, or 11% of that one's binding against free atoms). It found 6 forms that the first hadn't, and missed 3. With a denser mesh (and a metal one layer thicker) or a wider sheet, the binding per atom of 12 clusters of four against free atoms moved by at most 0.09 eV (2%). Heaped less flat moved by at most 0.11 eV (10% of its mean size), but for one case whose new search missed the lowest heap, by 2.0 eV."], "members": [{"member": "2 atoms", "note": "The lone adatom sits in the cell's one vacancy, so a binding against lone adatoms or smaller clusters sets one cluster on one vacancy against parts that each have their own. It's far weaker than the binding of an atom that arrives over the perfect sheet, and a negative value doesn't mean that the atoms repel. Its flat form's atoms differ in height by 1.3 Å, so that form isn't a level layer. Its own record lists doubts.", "r²SCAN+rVV10": 0.26, "PBEsol": 0.6, "rev-vdW-DF2": 0.56, "HSE06+D3(BJ)": 0.06}, {"member": "3 atoms", "note": "The lone adatom sits in the cell's one vacancy, so a binding against lone adatoms or smaller clusters sets one cluster on one vacancy against parts that each have their own. It's far weaker than the binding of an atom that arrives over the perfect sheet, and a negative value doesn't mean that the atoms repel. Its flat form's atoms differ in height by 1.4 Å, so that form isn't a level layer. Its own record lists doubts.", "r²SCAN+rVV10": -0.27, "PBEsol": -0.09, "rev-vdW-DF2": 0.05}, {"member": "4 atoms", "note": "The lone adatom sits in the cell's one vacancy, so a binding against lone adatoms or smaller clusters sets one cluster on one vacancy against parts that each have their own. It's far weaker than the binding of an atom that arrives over the perfect sheet, and a negative value doesn't mean that the atoms repel. Its flat form's atoms differ in height by 1.5 Å, so that form isn't a level layer. Its own record lists doubts.", "r²SCAN+rVV10": 0.06, "PBEsol": 0.15, "rev-vdW-DF2": 0.16}, {"member": "5 atoms", "note": "The lone adatom sits in the cell's one vacancy, so a binding against lone adatoms or smaller clusters sets one cluster on one vacancy against parts that each have their own. It's far weaker than the binding of an atom that arrives over the perfect sheet, and a negative value doesn't mean that the atoms repel. Its flat form's atoms differ in height by 1.9 Å, so that form isn't a level layer. Its own record lists doubts.", "r²SCAN+rVV10": -0.66, "PBEsol": -0.48, "rev-vdW-DF2": -0.4}, {"member": "6 atoms", "note": "The lone adatom sits in the cell's one vacancy, so a binding against lone adatoms or smaller clusters sets one cluster on one vacancy against parts that each have their own. It's far weaker than the binding of an atom that arrives over the perfect sheet, and a negative value doesn't mean that the atoms repel. Its flat form's atoms differ in height by 1.9 Å, so that form isn't a level layer. Its own record lists doubts.", "r²SCAN+rVV10": -0.12, "PBEsol": -0.17, "rev-vdW-DF2": -0.13}], "agreement": {"margin": 0.05, "all methods": {"on_each_member's_sign": {"agree": 4, "disagree": 0, "too_close_to_tell": 1}, "on_each_pair's_order": {"agree": 9, "disagree": 1}}, "PBEsol against r²SCAN+rVV10": {"on_each_member's_sign": {"agree": 5, "disagree": 0}, "on_each_pair's_order": {"agree": 9, "disagree": 1}, "mean_difference": 0.148, "mean_absolute_difference_as_percent_of_the_mean_size": 61.3, "mean_absolute_difference_in_changes_between_members_as_percent_of_their_mean_size": 40.1}, "rev-vdW-DF2 against r²SCAN+rVV10": {"on_each_member's_sign": {"agree": 4, "disagree": 0, "too_close_to_tell": 1}, "on_each_pair's_order": {"agree": 9, "disagree": 1}, "mean_difference": 0.194, "mean_absolute_difference_as_percent_of_the_mean_size": 72.3, "mean_absolute_difference_in_changes_between_members_as_percent_of_their_mean_size": 39.6}}}, {"quantity": "energy per atom over the bulk metal, in eV", "methods_and_checks": ["Slab DFT in our DFT code, on the lowest flat and heaped clusters that a search with learned potentials and DFT found. Each semilocal method relaxed those, and any hybrid's or VASP's values are single points. A positive binding is a gain. One that breaks or much stretches a bond of the slab counts as reacted, and is used only where no other was found, or where most clusters react. A cluster is heaped if an atom sits on top of others, or stands over 1.2 Å above one and clearly further from the slab, so an upright one counts. Any other is called flat, and can be tilted, puckered or even three-dimensional. Either may be a saddle. This method missed our own marks against measurements. In r²SCAN+rVV10, dimers' binding on metals had a median error of 47% (0.09 eV; always guessing the measured median gives 34%), too strong in 6 of 14, with the right sign in 10 of 11 changes over 0.1 eV. Lone atoms' binding, nearly all on metals, had a median error of 26% (0.53 eV; always guessing the measured median gives 15%), too strong in 21 of 26, with the right sign in 48 of 62 changes over 0.1 eV. Whether the flat cluster of six is the lower gave the observed wetting in 50 of 59 pairs, and wrongly said 'wets' in 9 and 'does not wet' in 0, while guessing that metals alone are wetted gets 50. No nitride, silica or passivated face was among these. The search can miss a form's lowest cluster, and the slab, its mesh or a sheet's cell can be too small. A search of twice the effort from another seed, on 25 random pairs whose surface mostly stays intact, ended over 0.1 eV lower for 8 of 129 structures and as much higher for 1 (by at most 1.2 eV, or 11% of that one's binding against free atoms). It found 6 forms that the first hadn't, and missed 3. With a denser mesh (and a metal one layer thicker) or a wider sheet, the binding per atom of 12 clusters of four against free atoms moved by at most 0.09 eV (2%). Heaped less flat moved by at most 0.11 eV (10% of its mean size), but for one case whose new search missed the lowest heap, by 2.0 eV."], "members": [{"member": "2 atoms", "note": "Its flat form's atoms differ in height by 1.3 Å, so that form isn't a level layer. Its own record lists doubts.", "r²SCAN+rVV10": 0.63, "PBEsol": 0.55, "rev-vdW-DF2": 0.49}, {"member": "3 atoms", "note": "Its flat form's atoms differ in height by 1.4 Å, so that form isn't a level layer. Its own record lists doubts.", "r²SCAN+rVV10": 0.76, "PBEsol": 0.68, "rev-vdW-DF2": 0.56}, {"member": "4 atoms", "note": "Its flat form's atoms differ in height by 1.5 Å, so that form isn't a level layer. Its own record lists doubts.", "r²SCAN+rVV10": 0.75, "PBEsol": 0.69, "rev-vdW-DF2": 0.57}, {"member": "5 atoms", "note": "Its flat form's atoms differ in height by 1.9 Å, so that form isn't a level layer. Its own record lists doubts.", "r²SCAN+rVV10": 0.88, "PBEsol": 0.81, "rev-vdW-DF2": 0.69}, {"member": "6 atoms", "note": "Its flat form's atoms differ in height by 1.9 Å, so that form isn't a level layer. Its own record lists doubts.", "r²SCAN+rVV10": 0.88, "PBEsol": 0.85, "rev-vdW-DF2": 0.73}], "agreement": {"margin": 0.04, "all methods": {"on_each_member's_sign": {"agree": 5, "disagree": 0}, "on_each_pair's_order": {"agree": 8, "disagree": 0, "too_close_to_tell": 2}}, "PBEsol against r²SCAN+rVV10": {"on_each_member's_sign": {"agree": 5, "disagree": 0}, "on_each_pair's_order": {"agree": 8, "disagree": 0, "too_close_to_tell": 2}, "mean_difference": -0.064, "mean_absolute_difference_as_percent_of_the_mean_size": 8.2, "mean_absolute_difference_in_changes_between_members_as_percent_of_their_mean_size": 19.0}, "rev-vdW-DF2 against r²SCAN+rVV10": {"on_each_member's_sign": {"agree": 5, "disagree": 0}, "on_each_pair's_order": {"agree": 8, "disagree": 0, "too_close_to_tell": 2}, "mean_difference": -0.172, "mean_absolute_difference_as_percent_of_the_mean_size": 22.1, "mean_absolute_difference_in_changes_between_members_as_percent_of_their_mean_size": 25.4}}}, {"quantity": "heaped less flat, for the whole cluster (positive if flat is lower), in eV", "methods_and_checks": ["Slab DFT in our DFT code, on the lowest flat and heaped clusters that a search with learned potentials and DFT found. Each semilocal method relaxed those, and any hybrid's or VASP's values are single points. A positive binding is a gain. One that breaks or much stretches a bond of the slab counts as reacted, and is used only where no other was found, or where most clusters react. A cluster is heaped if an atom sits on top of others, or stands over 1.2 Å above one and clearly further from the slab, so an upright one counts. Any other is called flat, and can be tilted, puckered or even three-dimensional. Either may be a saddle. This method missed our own marks against measurements. In r²SCAN+rVV10, dimers' binding on metals had a median error of 47% (0.09 eV; always guessing the measured median gives 34%), too strong in 6 of 14, with the right sign in 10 of 11 changes over 0.1 eV. Lone atoms' binding, nearly all on metals, had a median error of 26% (0.53 eV; always guessing the measured median gives 15%), too strong in 21 of 26, with the right sign in 48 of 62 changes over 0.1 eV. Whether the flat cluster of six is the lower gave the observed wetting in 50 of 59 pairs, and wrongly said 'wets' in 9 and 'does not wet' in 0, while guessing that metals alone are wetted gets 50. No nitride, silica or passivated face was among these. The search can miss a form's lowest cluster, and the slab, its mesh or a sheet's cell can be too small. A search of twice the effort from another seed, on 25 random pairs whose surface mostly stays intact, ended over 0.1 eV lower for 8 of 129 structures and as much higher for 1 (by at most 1.2 eV, or 11% of that one's binding against free atoms). It found 6 forms that the first hadn't, and missed 3. With a denser mesh (and a metal one layer thicker) or a wider sheet, the binding per atom of 12 clusters of four against free atoms moved by at most 0.09 eV (2%). Heaped less flat moved by at most 0.11 eV (10% of its mean size), but for one case whose new search missed the lowest heap, by 2.0 eV."], "members": [{"member": "4 atoms", "note": "Its flat form's atoms differ in height by 1.5 Å, so that form isn't a level layer. Its own record lists doubts.", "r²SCAN+rVV10": -0.55, "PBEsol": -0.37, "rev-vdW-DF2": -0.2, "HSE06+D3(BJ)": -0.44}, {"member": "5 atoms", "note": "Its flat form's atoms differ in height by 1.9 Å, so that form isn't a level layer. Its own record lists doubts.", "r²SCAN+rVV10": -0.16, "PBEsol": -0.08, "rev-vdW-DF2": 0.04}, {"member": "6 atoms", "note": "Its flat form's atoms differ in height by 1.9 Å, so that form isn't a level layer. Its own record lists doubts.", "r²SCAN+rVV10": -0.34, "PBEsol": -0.1, "rev-vdW-DF2": -0.01, "HSE06+D3(BJ)": -0.16}], "agreement": {"margin": 0.05, "all methods": {"on_each_member's_sign": {"agree": 1, "disagree": 0, "too_close_to_tell": 2}, "on_each_pair's_order": {"agree": 2, "disagree": 0, "too_close_to_tell": 1}}, "PBEsol against r²SCAN+rVV10": {"on_each_member's_sign": {"agree": 3, "disagree": 0}, "on_each_pair's_order": {"agree": 2, "disagree": 0, "too_close_to_tell": 1}, "mean_difference": 0.167, "mean_absolute_difference_as_percent_of_the_mean_size": 47.6, "mean_absolute_difference_in_changes_between_members_as_percent_of_their_mean_size": 41.0}, "rev-vdW-DF2 against r²SCAN+rVV10": {"on_each_member's_sign": {"agree": 1, "disagree": 0, "too_close_to_tell": 2}, "on_each_pair's_order": {"agree": 2, "disagree": 0, "too_close_to_tell": 1}, "mean_difference": 0.293, "mean_absolute_difference_as_percent_of_the_mean_size": 83.8, "mean_absolute_difference_in_changes_between_members_as_percent_of_their_mean_size": 38.5}, "HSE06+D3(BJ) against r²SCAN+rVV10": {"on_each_member's_sign": {"agree": 2, "disagree": 0}, "on_each_pair's_order": {"agree": 1, "disagree": 0}, "mean_difference": 0.145, "mean_absolute_difference_as_percent_of_the_mean_size": 32.6, "mean_absolute_difference_in_changes_between_members_as_percent_of_their_mean_size": 33.3}}}]}